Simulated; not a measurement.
{"formula": "VNi14In", "space_group": "P4/mmm", "property": "magnetic ground state among collinear orders", "method": {"name": "r²SCAN", "program": "dft", "known_error": "On metals of V to Ni other than oxides and halides in our tests, it told rightly whether a magnet has a net moment or is an antiferromagnet in 82 of 96, made strong magnets' net moments 14% too large on average, and gave moments to 13 of 22 that have no magnetic order. Its competing phases and elements may have used any of our builds. Put on one zero, their energies agreed within 0.13 meV per atom in nine of ten, but about one magnetic run in fifty ended in another state."}, "notes": ["The moments are spins alone, and a site's is that within a sphere whose radius is about 0.4 of its atom's shortest bond.", "A label such as Ni1 counts that element's sites, in the structure's order.", "Moments that are too large can reverse the polarisation's sign, as they do in iron.", "In our tests r²SCAN made most magnetic metals' net moments too large, a few by over half. A weak moment can be several times too large, and even a large one may not be real."], "caution": "Some of these results are doubtful; see the notes after them.", "structure": {"cell": {"a": 5.033, "c": 7.052}, "sites": [["V", "1a", 0, 0, 0], ["Ni", "1b", 0, 0, 0.5], ["Ni", "1d", 0.5, 0.5, 0.5], ["Ni", "2e", 0, 0.5, 0.5], ["Ni", "2f", 0, 0.5, 0], ["Ni", "8r", 0.2435, 0.2435, 0.2597], ["In", "1c", 0.5, 0.5, 0]], "relaxed_in": "r²SCAN", "starting_structure": "a guess, made by putting other elements into a known structure and scaling its cell"}, "values": {"magnetic_order": "ferrimagnetic", "kind_of_order_is_decided_in_this_method": true, "net_moment_μB_per_formula_unit": 6.56, "magnetisation_T": 0.43, "site_moments_μB": {"V": -0.89, "Ni1": 0.98, "Ni2": 0.83, "Ni3": 0.79, "Ni4": 0.24, "Ni5": 0.56}, "spin_polarisation_at_fermi_level_percent": -75, "list_of_orders": [{"order": "the ground state's order (spins opposed in none of the Ni1–Ni3 pairs at 2.52 Å and all of the Ni5–V pairs at 2.52 Å)", "energy_meV_per_magnetic_atom": 0}, {"order": "spins opposed in all of the Ni1–Ni3 pairs at 2.52 Å (0.3 μB on V and 0.3 to 0.9 μB on only 1/3 of the Ni)", "energy_meV_per_magnetic_atom": 47}, {"order": "no moments", "energy_meV_per_magnetic_atom": 55}]}, "ground_state": {"method": "r²SCAN", "program": "dft", "energy_above_hull_meV_per_atom": 59}, "notes_on_the_results": {"notes": ["By their coarse meshes of k-points, the list's energies can be several meV off.", "The polarisation is averaged over about 0.1 eV, and is negative since it favours the minority spin.", "Spins are parallel out to 2.49 Å, and opposed in all of the Ni5–V pairs at 2.52 Å and in none of the Ni5–Ni5 pairs at 2.58 Å. That leaves out the Ni atoms with smaller moments.", "This is the lowest state found from 67 collinear starts. The list's distances and energies, per magnetic atom, are from rougher runs with fewer k-points, on the structure relaxed from parallel spins. Some spins of a parallel start turned over by themselves, so there is no relaxed parallel state to compare with. The atoms that count as magnetic here are all of the V and 6/7 of the Ni."]}}